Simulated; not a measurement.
{"formula": "Rb2NaCmBr6", "space_group": "Fm-3m", "property": "effective masses", "method": {"name": "r²SCAN+rVV10 without spin–orbit coupling or phonons, as the bare bands' conductivity masses, averaged over each edge's carriers at 300 K", "program": "The DFT code and BoltzTraP2 26.3.1", "known_error": "We have no test on magnets or on bands as narrow as its electrons', whose masses depend strongly on the functional, and whose real carriers often hop as small polarons."}, "notes": ["The distance to the next band is the least at one k-point, among the states within 0.1 eV of the edge.", "A density-of-states mass is that of one band with both spins which would hold as many carriers.", "Spin–orbit coupling splits a degenerate valence top, and in our tests on nine cubic crystals made the holes' density-of-states mass 1.8 times lighter.", "The moments are held in their order, which a real crystal may have lost at 300 K. Another order, even of nearly the same energy, can halve or double a heavy mass.", "Values are capped at 50 mₑ. A heavier mass is only rough, and the interpolation's noise can make it far too light.", "In reality an actinide's 5f bands are much changed by spin–orbit coupling and by correlation, which are left out, so the figures for any edge that is made of them are only a rough guide.", "The remaining notes are on the crystal's structure and ground state.", "Nearly all the compounds of Cm from which the hull is built are copies of like elements' compounds, so a missing competing phase is likelier than usual.", "The gap of a halide in r²SCAN+rVV10 is typically 25 to 35% too narrow, by our tests.", "With spin–orbit coupling a gap in r²SCAN+rVV10 is usually too narrow, so it needn't be nearer the real one than the gap without.", "r²SCAN+rVV10 can choose the wrong magnetic order, or give one to a crystal that really has none."], "caution": "Some of these results are doubtful; see the notes after them.", "structure": {"cell": {"a": 11.252}, "sites": [["Rb", "8c", 0.25, 0.25, 0.25], ["Na", "4a", 0, 0, 0], ["Cm", "4b", 0.5, 0.5, 0.5], ["Br", "24e", 0.2497, 0, 0]], "relaxed_in": "r²SCAN+rVV10", "starting_structure": "a guess, made by putting other elements into another crystal's structure, with its cell estimated from like compounds, by learned potentials and a fit to DFT's volumes"}, "values": {"electron_mass_mₑ": "over 50", "electron_density_of_states_mass_mₑ": 16, "effective_density_of_conduction_states_at_300_K_per_cm3": 1.7e+21, "conduction_bottom_at": "Γ", "distance_to_the_next_conduction_band_of_its_spin_eV": 0.13, "distance_to_the_conduction_bottom_of_the_other_spin_eV": 0.86, "hole_mass_mₑ": 2.6, "hole_density_of_states_mass_mₑ": 4.7, "effective_density_of_valence_states_at_300_K_per_cm3": 2.6e+20, "valence_top_at": "Γ", "distance_to_the_next_valence_band_of_its_spin_eV": 0.0, "distance_to_the_valence_top_of_the_other_spin_eV": 0.16}, "ground_state": {"method": "r²SCAN+rVV10", "program": "dft", "energy_above_hull_meV_per_atom": 52, "magnetic_order": "ferromagnetic", "kind_of_order_is_decided_in_this_method": false}, "notes_on_the_results": {"notes": ["Electrons, whose edge lies at Γ: 580 mₑ in all directions. Their density-of-states mass, that of one band with both spins which would hold as many carriers as all their valleys do, is 16.3 mₑ. At the edge's own wavevector, the next band of its spin lies 0.17 eV higher. Among the states within 0.1 eV of the edge, that vertical distance falls to about 0.13 eV. The other spin's edge lies about 0.86 eV higher.", "Three bands of one spin meet at the valence top, to within 5 meV.", "HSE06 puts a band edge in another valley, so the masses may differ from these.", "HSE06 puts the conduction bottom in the other spin, so the electrons' masses may differ from these.", "The remaining notes are on the crystal's structure and ground state.", "The magnetic order is undecided, since the lowest states are too close to rank with confidence. The spins lie 8.0 Å or more apart and hardly couple, so they would be paramagnetic at all but the lowest temperatures.", "The gap depends on the order: in r²SCAN+rVV10 and on the same k-points, another state, with opposed spins and no net moment, has a gap that is 0.07 eV wider."]}, "run_times": {"this_property": ["r²SCAN+rVV10 single point with band energies, 5 runs (10 atoms, 128 k-points, spin-polarised): from 23 s (bands at 16 k-points) to 74 s (bands at 320 k-points) on 16 vCPUs (Intel Xeon), summing to 3.9 min.", "BoltzTraP2, band interpolation and Boltzmann transport (10 atoms, 16 bands, 247 irreducible k-points): 6 s on 4 vCPUs (AMD EPYC).", "Together these used 62 vCPU-minutes."]}}